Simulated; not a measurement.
{"formula": "Ba3MgRh2O9", "space_group": "P6_3/mmc", "property": "phonon spectrum", "method": {"name": "harmonic phonons by finite displacements in r²SCAN", "program": "The DFT code for the forces and phonopy 4.13 for the interpolation, with our own scripts for the force constants and sums", "known_error": "In our tests on crystals that r²SCAN makes magnetic metals, the highest optical frequency at Γ, without any longitudinal shift, was typically 4% from the measured one and at worst 19% (12 crystals), but it gave a stable ferromagnet (hcp Co) a large imaginary mode in two programs."}, "notes": ["The force constants are from frozen waves at 6 distinct wavevectors, on a superlattice that is at least 11 Å across. The softest waves were calculated again with more k-points.", "Its magnetic state has less symmetry than its space group, as has any distortion that comes with it, which can split modes, and where it makes two kinds of one named point, the softer is listed.", "The electrons are smeared by 0.15 eV, which weakens any anomaly that comes from the Fermi surface.", "The sums over the modes are given whether or not the crystal survives to each temperature, and leave out anharmonicity, thermal expansion, the electrons' part and the spins' part.", "The k-points can move a metal's low modes far: in our tests a denser mesh raised one by half in one metal, and made a large imaginary one real in another.", "The spectrum is that of this magnetic state, and weak moments that the real metal lacks could hide an instability.", "An instability that the Fermi surface causes between the calculated wavevectors could be missed, as could a weak one to a uniform strain.", "The Debye temperature is that of a Debye spectrum with the same mean frequency, and can lie far from the usual one, which rests on the sound waves.", "The dispersion's lines are in the reciprocal axes of the conventional cell, and run from Γ up to the wave that doubles the primitive cell. A point with * is interpolated, which is least sure for the lowest branches, and can make a real mode imaginary. The moments make some equivalent directions unlike. Each line is only one of those, and its indices don't say which.", "The remaining notes are on the crystal's structure and ground state.", "Without a U, r²SCAN can turn an insulating oxide or halide with moments into a metal.", "r²SCAN can give a metal moments that are too large, or that the real one lacks, and can choose the wrong order."], "caution": "Some of these results are doubtful; see the notes after them.", "structure": {"cell": {"a": 5.755, "c": 14.186}, "sites": [["Ba", "2b", 0, 0, 0.25], ["Ba", "4f", "1/3", "2/3", 0.0879], ["Mg", "2a", 0, 0, 0], ["Rh", "4f", "1/3", "2/3", 0.6545], ["O", "6h", 0.5171, 0.0342, 0.25], ["O", "12k", 0.1711, 0.3422, 0.5822]], "relaxed_in": "r²SCAN", "starting_structure": "a guess, made by putting other elements into another crystal's structure, and relaxing or resizing it with learned potentials"}, "values": {"has_imaginary_modes": false, "highest_frequency_cm-1": 727, "optical_frequencies_at_gamma_cm-1": [54, 56, 64, 66, 83, 86, 88, 88, 94, 96, 101, 104, 104, 109, 113, 114, 124, 126, 126, 130, 132, 133, 136, 138, 138, 146, 164, 184, 184, 191, 216, 217, 217, 226, 247, 263, 265, 265, 270, 271, 274, 279, 280, 281, 284, 308, 308, 313, 320, 320, 321, 326, 327, 327, 328, 332, 346, 361, 383, 393, 398, 402, 407, 411, 422, 424, 424, 478, 478, 490, 495, 502, 503, 554, 560, 564, 569, 583, 584, 585, 589, 602, 614, 624, 633, 726, 727], "frequencies_at_zone_boundary_cm-1": {"A": [31, 31, 31, 31, 61, 61, 79, 79, 80, 80, 89, 89, 97, 97, 110, 110, 110, 110, 125, 125, 127, 127, 129, 129, 134, 134, 135, 135, 141, 141, 200, 200, 201, 201, 212, 212, 242, 242, 255, 255, 266, 266, 276, 276, 278, 278, 284, 284, 314, 314, 317, 317, 318, 318, 324, 324, 329, 329, 337, 337, 373, 373, 395, 395, 405, 405, 419, 419, 423, 423, 478, 478, 493, 493, 502, 502, 557, 557, 565, 565, 584, 584, 596, 596, 602, 602, 628, 628, 727, 727], "M": [70, 77, 79, 80, 84, 85, 85, 86, 86, 87, 94, 98, 98, 99, 100, 100, 110, 115, 121, 121, 134, 134, 135, 141, 148, 159, 166, 171, 180, 183, 216, 216, 226, 227, 227, 230, 232, 244, 262, 263, 269, 271, 282, 285, 285, 289, 290, 297, 299, 301, 302, 304, 314, 317, 320, 323, 337, 338, 359, 365, 370, 378, 392, 394, 406, 423, 424, 429, 435, 438, 467, 474, 490, 490, 505, 524, 535, 546, 549, 553, 556, 564, 601, 610, 617, 620, 624, 630, 703, 717], "L": [74, 74, 81, 81, 85, 85, 86, 86, 86, 86, 96, 96, 99, 99, 100, 100, 108, 108, 124, 124, 133, 133, 138, 138, 156, 156, 173, 173, 182, 182, 206, 206, 225, 225, 236, 236, 242, 242, 255, 255, 280, 280, 280, 280, 290, 290, 292, 292, 300, 300, 303, 303, 307, 307, 331, 331, 336, 336, 367, 367, 368, 368, 393, 393, 419, 419, 426, 426, 437, 437, 471, 471, 490, 490, 530, 530, 532, 532, 547, 547, 560, 560, 612, 612, 614, 614, 626, 626, 710, 710]}, "dispersion_cm-1": {"(ζ, 0, 0)": {"ζ = 0": [0, 0, 0, 54, 56, 64, 66, 83, 86, 88, 88, 94, 96, 101, 104, 104, 109, 113, 114, 124, 126, 126, 130, 132, 133, 136, 138, 139, 146, 164, 184, 184, 191, 216, 217, 217, 226, 247, 263, 265, 265, 270, 271, 274, 279, 280, 281, 284, 308, 308, 313, 319, 320, 321, 326, 327, 327, 328, 332, 346, 361, 383, 393, 398, 402, 407, 411, 422, 424, 424, 478, 478, 490, 495, 502, 503, 554, 560, 564, 569, 583, 584, 585, 589, 602, 614, 624, 633, 726, 727], "ζ = 1/4*": [41, 50, 72, 72, 74, 77, 80, 86, 88, 88, 96, 99, 100, 100, 102, 106, 107, 107, 110, 128, 132, 135, 136, 138, 143, 145, 145, 153, 154, 170, 201, 202, 211, 219, 226, 231, 236, 244, 252, 255, 271, 271, 274, 284, 287, 291, 294, 294, 298, 302, 306, 306, 311, 315, 326, 328, 328, 337, 355, 355, 360, 379, 399, 402, 412, 415, 417, 424, 425, 431, 473, 476, 497, 498, 509, 511, 533, 552, 557, 569, 574, 576, 594, 602, 610, 621, 623, 633, 714, 721], "ζ = 1/2": [71, 75, 80, 80, 84, 84, 85, 86, 87, 88, 95, 96, 96, 98, 98, 102, 110, 116, 119, 121, 134, 135, 135, 141, 146, 162, 162, 170, 181, 183, 216, 226, 228, 229, 229, 229, 230, 236, 266, 267, 270, 275, 279, 287, 289, 292, 294, 296, 296, 301, 304, 306, 307, 313, 317, 324, 337, 338, 361, 364, 370, 378, 399, 402, 421, 424, 424, 426, 434, 440, 467, 472, 498, 498, 518, 532, 534, 547, 548, 551, 570, 581, 589, 602, 605, 624, 628, 638, 704, 716]}, "(ζ, ζ, 0)": {"ζ = 0": [0, 0, 0, 54, 56, 64, 66, 83, 86, 88, 88, 94, 96, 101, 104, 104, 109, 113, 114, 124, 126, 126, 130, 132, 133, 136, 138, 139, 146, 164, 184, 184, 191, 216, 217, 217, 226, 247, 263, 265, 265, 270, 271, 274, 279, 280, 281, 284, 308, 308, 313, 319, 320, 321, 326, 327, 327, 328, 332, 346, 361, 383, 393, 398, 402, 407, 411, 422, 424, 424, 478, 478, 490, 495, 502, 503, 554, 560, 564, 569, 583, 584, 585, 589, 602, 614, 624, 633, 726, 727], "ζ = 1/3*": [77, 78, 79, 80, 80, 85, 86, 86, 87, 88, 96, 96, 97, 100, 101, 101, 114, 115, 119, 119, 138, 148, 149, 149, 160, 160, 161, 170, 182, 184, 217, 223, 224, 224, 233, 234, 234, 236, 257, 266, 267, 270, 273, 290, 292, 296, 298, 300, 302, 302, 310, 313, 315, 315, 315, 319, 323, 335, 365, 367, 369, 371, 403, 404, 419, 423, 425, 427, 439, 439, 468, 469, 496, 497, 527, 529, 539, 544, 546, 549, 556, 574, 589, 610, 613, 620, 626, 629, 706, 714], "ζ = 1/2": [71, 75, 80, 80, 84, 84, 85, 86, 87, 88, 95, 96, 96, 98, 98, 102, 110, 116, 119, 121, 134, 135, 135, 141, 146, 162, 162, 170, 181, 183, 216, 226, 228, 229, 229, 229, 230, 236, 266, 267, 270, 275, 279, 287, 289, 292, 294, 296, 296, 301, 304, 306, 307, 313, 317, 324, 337, 338, 361, 364, 370, 378, 399, 402, 421, 424, 424, 426, 434, 440, 467, 472, 498, 498, 518, 532, 534, 547, 548, 551, 570, 581, 589, 602, 605, 624, 628, 638, 704, 716]}, "(0, 0, ζ)": {"ζ = 0": [0, 0, 0, 54, 56, 64, 66, 83, 86, 88, 88, 94, 96, 101, 104, 104, 109, 113, 114, 124, 126, 126, 130, 132, 133, 136, 138, 139, 146, 164, 184, 184, 191, 216, 217, 217, 226, 247, 263, 265, 265, 270, 271, 274, 279, 280, 281, 284, 308, 308, 313, 319, 320, 321, 326, 327, 327, 328, 332, 346, 361, 383, 393, 398, 402, 407, 411, 422, 424, 424, 478, 478, 490, 495, 502, 503, 554, 560, 564, 569, 583, 584, 585, 589, 602, 614, 624, 633, 726, 727], "ζ = 1/4*": [15, 15, 33, 45, 46, 71, 73, 78, 84, 86, 88, 92, 95, 100, 106, 106, 113, 113, 114, 124, 127, 130, 131, 131, 133, 134, 137, 138, 138, 155, 189, 189, 199, 212, 212, 222, 225, 249, 258, 261, 264, 270, 273, 274, 278, 280, 283, 284, 310, 311, 314, 319, 319, 322, 323, 326, 327, 330, 333, 343, 365, 380, 394, 397, 403, 406, 413, 423, 423, 423, 478, 478, 491, 495, 502, 503, 555, 560, 565, 567, 583, 585, 590, 591, 600, 611, 626, 631, 726, 727], "ζ = 1/2": [31, 31, 31, 31, 61, 61, 79, 79, 80, 80, 89, 89, 97, 97, 110, 110, 110, 110, 125, 125, 127, 127, 129, 129, 134, 134, 135, 135, 141, 141, 200, 200, 201, 201, 212, 212, 242, 242, 255, 255, 266, 266, 276, 276, 278, 278, 284, 284, 314, 314, 317, 317, 318, 318, 324, 324, 329, 329, 337, 337, 373, 373, 395, 395, 405, 405, 419, 419, 423, 423, 478, 478, 493, 493, 502, 502, 557, 557, 565, 565, 584, 584, 596, 596, 602, 602, 628, 628, 727, 727]}}, "density_of_states": {"bin_width_cm-1": 40, "percent_of_modes": [0, 4, 16, 9, 4, 7, 6, 13, 5, 5, 8, 2, 3, 5, 4, 6, 0, 2, 0]}, "mean_frequency_cm-1": 303, "mean_frequency_by_element_cm-1": {"Ba": 96, "Mg": 303, "Rh": 261, "O": 382}, "debye_temperature_of_the_mean_frequency_K": 582, "widest_gap_cm-1": 65, "branch_groups": [{"branches": 62, "range_cm-1": [0, 383], "kinetic_energy_percent": {"O": 46, "Ba": 29, "Rh": 16}}, {"branches": 8, "range_cm-1": [392, 440], "kinetic_energy_percent": {"O": 93}}, {"branches": 2, "range_cm-1": [467, 478], "kinetic_energy_percent": {"O": 81, "Rh": 18}}, {"branches": 16, "range_cm-1": [490, 638], "kinetic_energy_percent": {"O": 91}}, {"branches": 2, "range_cm-1": [703, 727], "kinetic_energy_percent": {"O": 93}}], "zero_point_energy_meV_per_atom": 56.4, "vibrational_free_energy_meV_per_atom": {"50 K": 56, "100 K": 54, "200 K": 42, "298 K": 22, "600 K": -77, "1000 K": -265}, "vibrational_entropy_J_per_K_mol_atoms": {"50 K": 2.0, "100 K": 6.6, "200 K": 15.8, "298 K": 23.2, "600 K": 38.8, "1000 K": 51.1}, "isochoric_heat_capacity_J_per_K_mol_atoms": {"50 K": 4.2, "100 K": 9.6, "200 K": 16.9, "298 K": 20.3, "600 K": 23.6, "1000 K": 24.4}, "isochoric_specific_heat_at_298_K_J_per_g_K": 0.388, "mean_on_site_force_constant_N_per_m": {"Ba": 84, "Mg": 136, "Rh": 565, "O": 162}, "rms_displacement_along_one_axis_at_298_K_Å": {"Ba": 0.084, "Mg": 0.073, "Rh": 0.06, "O": 0.089}, "rms_displacement_along_one_axis_at_0_K_Å": {"Ba": 0.037, "Mg": 0.05, "Rh": 0.03, "O": 0.059}, "rms_displacement_by_axis_at_298_K_Å": {"Ba": {"c": 0.09, "perpendicular to c": 0.082}, "Mg": {"c": 0.073, "perpendicular to c": 0.072}, "Rh": {"c": 0.06, "perpendicular to c": 0.06}, "O": {"c": 0.09, "perpendicular to c": 0.088}}}, "ground_state": {"method": "r²SCAN", "program": "dft", "energy_above_hull_meV_per_atom": 0, "magnetic_order": "antiferromagnetic", "kind_of_order_is_decided_in_this_method": false}, "notes_on_the_results": {"notes": ["The zone's boundary is listed only where a wave doubles the cell. The softest mode there has 55% of its kinetic energy on Ba, 23% on Rh and 19% on O, and moves the atoms mostly perpendicular to c.", "It's calculated as a metal, without LO–TO splitting, so if the real crystal has a gap, the top of each band of modes may be too low.", "The forces are those of its calculated antiferromagnetic order at 0 K.", "The remaining notes are on the crystal's structure and ground state.", "The magnetic order is undecided, since the lowest states are too close to rank with confidence.", "In its magnetic order, a distortion shifts atoms by up to 0.02 Å, which is averaged out in the structure that is given.", "The ground state leaves out spin–orbit coupling, which is strong on Rh, and can change or remove the moments, and with them the order and any gap."]}, "run_times": {"this_property": ["r²SCAN single point, 138 runs (spin-polarised): from 64 s (60 atoms, 64 k-points) to 9.0 min (120 atoms, 32 k-points) on 16 vCPUs (AMD EPYC), summing to 8.3 h.", "phonopy, phonon spectrum and thermal properties from given force constants (30 atoms): 3 s on 4 vCPUs (AMD EPYC).", "phonopy, phonon density of states from given force constants (30 atoms): 2 s on 4 vCPUs (AMD EPYC).", "phonopy, phonon dispersion from given force constants (30 atoms): 2 s on 4 vCPUs (AMD EPYC).", "Together these used 132 vCPU-hours."]}}